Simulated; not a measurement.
{"material": "P6/mmm TiB₂(10-11) on P-4m2 Si₃Ge(210) [diamond structure (310)]", "family": "metals on semiconductors and insulators", "design": {"substrate": "Si3Ge", "film": "TiB2", "fit": 1}, "method": "One abrupt interface between two stoichiometric slabs in vacuum, at 0 K, with the film strained to the substrate. Indices are on the axes of each space group's standard setting. Each crystal was relaxed beforehand in r²SCAN+rVV10 in VASP. The learned potential PET-MAD ranked its faces and endings, and with D3 chose the arrangement, and but for magnetic metals and some other magnets set the film's thinning and inner displacements and each slab's far face, which DFT holds as they are. r²SCAN+rVV10 in our DFT code (PAW, 480 eV, dipole correction) relaxed up to 6 Å on each side of the interface, and the same atoms of each slab alone, for up to three pairs of endings. The values are those of the pair with the highest work of separation less the cost of its two cuts, which is the potential's less what the bare slabs gain in DFT. Band edges are those of the unstrained bulk crystals in HSE06, plus any spin–orbit shift from r²SCAN in VASP, lined up by the atoms' potentials in each slab's middle, and followed to the interface along any field there.", "check_against_measurements": {"summary": "The barriers were compared with published measurements on 249 pairs, whatever face was measured and with a pair's two barriers related by its measured gap, and were 0.45 eV off for electrons and 0.53 for holes (root mean square), with the largest misses on wide gaps. Their differences between two substrates under one metal beat predicting none, though for electrons only narrowly without the gaps of over 5 eV, but those between two metals on one substrate didn't: they were 0.44 eV off against 0.38, though 70% of those measured at 0.2 eV or more had the right sign. The works were compared with those of 62 pairs, mostly from liquid drops on ceramics or glass and then raised by 28% (the median by which the solid metals' calculated surface energies exceed their liquids' measured surface tensions), and were 0.76 J/m² too high on average, most of all on nitrides, SiC and diamond, and their differences were worse than predicting none (1.04 against 0.54 J/m²). The dipole is unchecked. Where two metals' barriers were calculated to differ by 0.65 eV or more, the measured difference was typically a third of that, so a ranking of metals is the calculation's, and may not hold in real contacts. The 25 electron barriers that were calculated at 0.6 eV or less, with 1.5 eV or more for holes, were 0.5 eV too low on average. About a fifth of the library was added after this comparison: most of its magnets, ordered alloys and semimetals, every crystal of over 24 atoms, and those with Pr, Nd or a noble gas. Eleven electron barriers with those metals, seven of them Cr's, were then 0.77 eV off, or 0.43 without Cr on BN, which was 2.2 eV too low. Three more were stopped unfinished.", "properties": {"electron barrier": {"bar": "missed, with an error in a change of substrate of 0.63 eV, against a bar of 0.40 and 1.31 for predicting no change", "least_change_taken_as_resolved": "0.65 eV"}, "hole barrier": {"bar": "missed, with an error in a change of substrate of 0.80 eV, against a bar of 0.40 and 1.71 for predicting no change", "least_change_taken_as_resolved": "0.8 eV"}}, "failed": {"a barrier's change between two metals on one substrate": "an error of 0.44 eV, against a bar of 0.40 and 0.38 for predicting no change", "work of separation": "an error in a change of 1.04 J/m², against a bar of 0.45 and 0.54 for predicting no change"}}, "known_limit": "Against measurements of liquid metals on crystals with a gap, this method's works of separation did worse than predicting no change. They are those of ideal, clean faces, and can be many times the measured ones, above all on diamond, SiC and nitrides.", "warnings": ["Under this face, Si₃Ge's ordered cell has planes with unlike shares of Si and Ge, where a random alloy's are alike. So its bare levels and the values belong to this ordering and ending, and needn't be the alloy's.", "Si₃Ge is a small ordered cell, which stands for a crystal whose mixed atoms are usually disordered. Its gap and band edges may differ from a random one's by a few tenths of an eV.", "Nothing tests how far the two crystals would react in time, or whether this interface could be grown. Other faces, endings or oxygen contents can give very different values."], "caution": "Some of these results are doubtful; see the notes after them.", "substrate": {"formula": "Si3Ge", "space_group": "P-4m2", "lattice_lengths_A": [3.868, 3.868, 5.496], "face": "(210)", "cells_in_the_ending": 1, "outer_planes_before_relaxing": "Si, SiGe at 0.9 Å, Si₂ at 1.7 Å, SiGe at 2.6 Å (the cut goes through a plane of Si₂, and leaves it partly filled, with Si)", "on_the_relaxed_bare_face": "each element's outermost atom lies at a depth of 0.0 Å for Si and 1.1 Å for Ge", "hse06_gap_eV": 0.82, "r2scan_rvv10_gap_without_spin_orbit_coupling_eV": 0.47, "spin_orbit_coupling_included": true, "bare_ionisation_energy_eV": 5.1, "bare_electron_affinity_eV": 4.27}, "film": {"formula": "TiB2", "space_group": "P6/mmm", "lattice_lengths_A": [3.026, 3.026, 3.219], "face": "(10-11)", "cells_in_the_ending": 1, "outer_planes_before_relaxing": "B, Ti at 0.3 Å, B at 0.7 Å, B at 2.0 Å", "on_the_relaxed_bare_face": "each element's outermost atom lies at a depth of 0.0 Å for B and 0.3 Å for Ti", "note": "The lattice lengths are the unstrained crystal's, and the bare levels the strained film's.", "bare_work_function_eV": 4.64}, "fit": "8 cells of TiB₂(10-11) on 2 of Si₃Ge(210), with [2-1-1-3] along [1-20], in 95.1 Å² and 260 atoms; the film is strained by −1.4% and −4.0% in the plane and +0.6% along its normal", "values": {"electron_barrier_eV": 0.41, "hole_barrier_eV": 0.41, "work_of_separation_J_per_m2": 2.37, "shortest_distance_across_A": 2.03, "interface_dipole_eV": -0.04}, "standard_errors": {}, "definitions": {"electron_barrier_eV": "The substrate's conduction edge less the Fermi level.", "hole_barrier_eV": "The Fermi level less the substrate's valence edge.", "work_of_separation_J_per_m2": "The energy to part the interface into two relaxed slabs, with the film still strained.", "shortest_distance_across_A": "The shortest distance between an atom of the substrate and one of the film.", "interface_dipole_eV": "How far joining raises the film's levels against the substrate's, from where a common vacuum level puts them."}, "search": ["the learned potential PET-MAD, with D3's dispersion, relaxed 32 placings, and has a work of separation of 2.76 J/m² for this one", "Si₃Ge ends, before relaxing and in one cell of its face, in Si, SiGe at 0.9 Å, Si₂ at 1.7 Å, SiGe at 2.6 Å (the cut goes through a plane of Si₂, and leaves it partly filled, with Si)", "TiB₂ ends, before relaxing and in one cell of its face, in B, Ti at 0.3 Å, B at 0.7 Å, B at 2.0 Å", "Si₃Ge's indices are on its ordered cell's axes, and its (210) is the (310) face of its parent diamond structure", "the far face of Si₃Ge, away from the interface, is capped with hydrogen, which the count of atoms includes"], "other_endings": [], "bonding": "shortest distance across 2.03 Å (B–Si, the film's atom first); contacts within 1.17 times their covalent radii and 0.7 Å of both atoms' shortest: B–Si 8.4 per nm² at 2.03–2.27 Å, B–Ge 2.1 per nm² at 2.09–2.20 Å, Ti–Si 10.5 per nm² at 2.42–3.00 Å, Ti–Ge 2.1 per nm² at 2.57–2.68 Å", "structure": {"cell_A": [[0.0, 8.649, 0.0], [-10.992, 0.0, 0.0], [0.0, 0.0, 50.4]], "symbols": "Si Ge Si Si Si Ge Si Si Si Ge Si Si Si Ge Si Si Si Ge Si Si Si Ge Si Si Si Ge Si Si Si Ge Si Si Si Ge Si Si Si Ge Si Si Si Ge Si Si Si Ge Si Si Si Ge Si Si H H H H H H Si Ge Si Si Si Ge Si Si Si Ge Si Si Si Ge Si Si Si Ge Si Si Si Ge Si Si Si Ge Si Si Si Ge Si Si Si Ge Si Si Si Ge Si Si Si Ge Si Si Si Ge Si Si Si Ge Si Si H H H H H H B Ti B B Ti B B Ti B B Ti B B Ti B B Ti B B Ti B B Ti B B Ti B B Ti B B Ti B B Ti B B Ti B B Ti B B Ti B B Ti B B Ti B B Ti B B Ti B B Ti B B Ti B B Ti B B Ti B B Ti B B Ti B B Ti B B Ti B B Ti B B Ti B B Ti B B Ti B B Ti B B Ti B B Ti B B Ti B B Ti B B Ti B B Ti B B Ti B B Ti B B Ti B B Ti B B Ti B B Ti B B Ti B B Ti B B Ti B B Ti B", "substrate_atoms": 116, "positions_from_the_learned_potential_A": [[-2.5, 4.6, 8.7], [-5.39, 1.83, 9.55], [-4.1, 6.06, 9.59], [-2.81, 7.75, 10.52], [-1.4, 3.45, 10.43], [-5.5, 5.16, 11.31], [-4.1, 0.88, 11.31], [-2.75, 2.6, 12.17], [-1.4, 6.9, 12.19], [-5.51, 0.0, 13.03], [-4.08, 4.33, 13.04], [-2.74, 6.05, 13.91], [-1.41, 1.73, 13.9], [-5.5, 3.46, 14.77], [-4.09, 7.78, 14.77], [-2.75, 0.86, 15.63], [-1.4, 5.19, 15.63], [-5.5, 6.92, 16.5], [-4.09, 2.59, 16.5], [-2.75, 4.32, 17.36], [-1.4, 0.0, 17.36], [-5.5, 1.73, 18.23], [-4.09, 6.05, 18.23], [-2.75, 7.78, 19.09], [-1.4, 3.46, 19.09], [-5.5, 5.19, 19.96], [-4.09, 0.86, 19.96], [-2.75, 2.59, 20.82], [-1.4, 6.92, 20.82], [-5.5, 0.0, 21.69], [-4.09, 4.32, 21.69], [-2.75, 6.05, 22.55], [-1.4, 1.73, 22.55], [-5.5, 3.46, 23.42], [-4.09, 7.78, 23.42], [-2.75, 0.86, 24.28], [-1.4, 5.19, 24.28], [-5.5, 6.92, 25.15], [-4.09, 2.59, 25.15], [-2.83, 4.37, 25.99], [-1.43, 8.61, 26.01], [-5.54, 1.73, 26.85], [-4.11, 6.09, 27.01], [-2.64, 7.78, 27.85], [-1.47, 3.52, 27.68], [-5.49, 5.2, 28.82], [-4.04, 0.85, 28.46], [-2.79, 2.57, 29.39], [-1.5, 7.0, 29.82], [-5.36, 8.48, 30.09], [-3.82, 4.36, 30.57], [-0.81, 1.93, 30.53], [-1.47, 5.46, 8.06], [-3.02, 3.71, 7.63], [-6.07, 0.76, 8.71], [-4.45, 2.55, 8.6], [-4.95, 6.64, 8.51], [-1.96, 8.23, 9.4], [-8.0, 4.6, 8.7], [-10.89, 1.83, 9.55], [-9.6, 6.06, 9.59], [-8.3, 7.75, 10.52], [-6.9, 3.45, 10.43], [-0.0, 5.16, 11.31], [-9.6, 0.88, 11.31], [-8.24, 2.6, 12.17], [-6.89, 6.9, 12.19], [-0.01, 0.0, 13.03], [-9.58, 4.33, 13.04], [-8.24, 6.05, 13.91], [-6.91, 1.73, 13.9], [0.0, 3.46, 14.77], [-9.59, 7.78, 14.77], [-8.24, 0.86, 15.63], [-6.9, 5.19, 15.63], [0.0, 6.92, 16.5], [-9.59, 2.59, 16.5], [-8.24, 4.32, 17.36], [-6.9, 0.0, 17.36], [0.0, 1.73, 18.23], [-9.59, 6.05, 18.23], [-8.24, 7.78, 19.09], [-6.9, 3.46, 19.09], [0.0, 5.19, 19.96], [-9.59, 0.86, 19.96], [-8.24, 2.59, 20.82], [-6.9, 6.92, 20.82], [0.0, 0.0, 21.69], [-9.59, 4.32, 21.69], [-8.24, 6.05, 22.55], [-6.9, 1.73, 22.55], [0.0, 3.46, 23.42], [-9.59, 7.78, 23.42], [-8.24, 0.86, 24.28], [-6.9, 5.19, 24.28], [0.0, 6.92, 25.15], [-9.59, 2.59, 25.15], [-8.26, 4.36, 26.0], [-6.91, 8.6, 26.02], [-0.09, 1.75, 26.78], [-9.65, 6.05, 26.92], [-8.19, 7.67, 27.78], [-6.85, 3.57, 27.69], [-0.2, 5.3, 28.62], [-9.44, 0.94, 28.27], [-8.36, 2.78, 29.24], [-7.07, 6.83, 29.79], [-10.48, 8.62, 30.1], [-10.16, 4.0, 30.26], [-7.32, 1.12, 30.39], [-6.97, 5.46, 8.06], [-8.51, 3.71, 7.63], [-0.57, 0.76, 8.71], [-9.94, 2.55, 8.6], [-10.45, 6.64, 8.51], [-7.45, 8.23, 9.4], [-5.11, 8.13, 42.77], [-7.05, 0.49, 42.45], [-6.27, 7.02, 42.28], [-5.92, 6.02, 40.8], [-5.13, 8.19, 40.44], [-4.35, 6.05, 40.12], [-6.74, 8.29, 38.75], [-5.96, 6.14, 38.42], [-5.18, 8.32, 38.08], [-4.82, 7.32, 36.72], [-6.79, 8.41, 36.38], [-6.01, 6.28, 36.04], [-5.64, 0.93, 34.7], [-4.86, 7.46, 34.33], [-6.83, 8.53, 34.02], [-6.46, 7.52, 32.63], [-5.69, 1.08, 32.41], [-4.9, 7.62, 31.94], [-7.86, 7.05, 42.77], [-9.8, 8.05, 42.45], [-9.02, 5.94, 42.28], [-8.67, 4.94, 40.8], [-7.88, 7.11, 40.44], [-7.1, 4.97, 40.12], [-9.49, 7.21, 38.75], [-8.71, 5.06, 38.42], [-7.93, 7.24, 38.08], [-7.56, 6.24, 36.72], [-9.53, 7.33, 36.37], [-8.75, 5.19, 36.05], [-8.4, 8.49, 34.68], [-7.61, 6.36, 34.32], [-9.57, 7.43, 33.97], [-9.21, 6.43, 32.51], [-8.47, 8.61, 32.31], [-7.63, 6.5, 31.81], [-5.11, 3.8, 42.77], [-7.05, 4.81, 42.45], [-6.27, 2.69, 42.28], [-5.92, 1.7, 40.8], [-5.13, 3.87, 40.44], [-4.35, 1.73, 40.12], [-6.74, 3.97, 38.75], [-5.96, 1.82, 38.42], [-5.18, 4.0, 38.08], [-4.82, 2.99, 36.72], [-6.78, 4.09, 36.38], [-6.0, 1.94, 36.05], [-5.64, 5.27, 34.68], [-4.85, 3.13, 34.36], [-6.81, 4.22, 34.0], [-6.45, 3.23, 32.58], [-5.66, 5.4, 32.29], [-4.88, 3.24, 31.98], [-10.61, 5.97, 42.77], [-1.55, 6.97, 42.45], [-0.78, 4.86, 42.28], [-0.42, 3.86, 40.8], [-10.63, 6.03, 40.44], [-9.85, 3.89, 40.12], [-1.24, 6.13, 38.75], [-0.46, 3.98, 38.42], [-10.67, 6.16, 38.08], [-10.31, 5.16, 36.72], [-1.29, 6.25, 36.38], [-0.5, 4.11, 36.06], [-0.14, 7.42, 34.67], [-10.35, 5.27, 34.34], [-1.33, 6.37, 33.99], [-0.96, 5.36, 32.56], [-0.23, 7.52, 32.31], [-10.38, 5.34, 31.95], [-7.86, 2.72, 42.77], [-9.8, 3.73, 42.45], [-9.02, 1.61, 42.28], [-8.67, 0.62, 40.8], [-7.88, 2.79, 40.44], [-7.1, 0.65, 40.12], [-9.49, 2.88, 38.75], [-8.71, 0.74, 38.42], [-7.93, 2.92, 38.08], [-7.56, 1.91, 36.72], [-9.53, 3.01, 36.39], [-8.75, 0.86, 36.05], [-8.38, 4.18, 34.68], [-7.6, 2.03, 34.37], [-9.56, 3.11, 34.04], [-9.21, 2.12, 32.63], [-8.43, 4.29, 32.34], [-7.64, 2.14, 32.08], [-2.37, 4.89, 42.77], [-4.3, 5.89, 42.45], [-3.53, 3.77, 42.28], [-3.17, 2.78, 40.8], [-2.39, 4.95, 40.44], [-1.6, 2.81, 40.12], [-3.99, 5.05, 38.75], [-3.21, 2.9, 38.42], [-2.43, 5.08, 38.08], [-2.07, 4.07, 36.72], [-4.03, 5.18, 36.38], [-3.26, 3.03, 36.05], [-2.89, 6.36, 34.67], [-2.11, 4.21, 34.38], [-4.08, 5.33, 34.01], [-3.7, 4.27, 32.73], [-2.92, 6.47, 32.19], [-2.14, 4.3, 32.04], [-10.61, 1.64, 42.77], [-1.55, 2.65, 42.45], [-0.78, 0.53, 42.28], [-0.42, 8.19, 40.8], [-10.63, 1.71, 40.44], [-9.85, 8.21, 40.12], [-1.24, 1.8, 38.75], [-0.46, 8.31, 38.42], [-10.67, 1.84, 38.08], [-10.31, 0.83, 36.72], [-1.29, 1.93, 36.39], [-0.5, 8.43, 36.05], [-0.14, 3.09, 34.73], [-10.36, 0.95, 34.35], [-1.34, 2.05, 34.04], [-0.99, 1.04, 32.64], [-0.19, 3.25, 32.47], [-10.41, 1.09, 32.0], [-2.37, 0.56, 42.77], [-4.3, 1.57, 42.45], [-3.53, 8.1, 42.28], [-3.17, 7.1, 40.8], [-2.39, 0.63, 40.44], [-1.6, 7.13, 40.12], [-3.99, 0.72, 38.75], [-3.21, 7.22, 38.42], [-2.43, 0.76, 38.08], [-2.07, 8.4, 36.72], [-4.03, 0.85, 36.38], [-3.25, 7.35, 36.04], [-2.89, 2.02, 34.7], [-2.11, 8.52, 34.37], [-4.07, 0.97, 34.01], [-3.69, 8.63, 32.59], [-2.91, 2.17, 32.27], [-2.15, 8.64, 32.03]], "relaxed_positions_A": [[-2.5, 4.6, 8.7], [-5.39, 1.83, 9.55], [-4.1, 6.06, 9.59], [-2.81, 7.75, 10.52], [-1.4, 3.45, 10.43], [-5.5, 5.16, 11.31], [-4.1, 0.88, 11.31], [-2.75, 2.6, 12.17], [-1.4, 6.9, 12.19], [-5.51, 0.0, 13.03], [-4.08, 4.33, 13.04], [-2.74, 6.05, 13.91], [-1.41, 1.73, 13.9], [-5.5, 3.46, 14.77], [-4.09, 7.78, 14.77], [-2.75, 0.86, 15.63], [-1.4, 5.19, 15.63], [-5.5, 6.92, 16.5], [-4.09, 2.59, 16.5], [-2.75, 4.32, 17.36], [-1.4, 0.0, 17.36], [-5.5, 1.73, 18.23], [-4.09, 6.05, 18.23], [-2.75, 7.78, 19.09], [-1.4, 3.46, 19.09], [-5.5, 5.19, 19.96], [-4.09, 0.86, 19.96], [-2.75, 2.59, 20.82], [-1.4, 6.92, 20.82], [-5.5, 0.0, 21.69], [-4.09, 4.32, 21.69], [-2.75, 6.05, 22.55], [-1.4, 1.73, 22.55], [-5.5, 3.46, 23.42], [-4.09, 7.78, 23.42], [-2.75, 0.86, 24.28], [-1.4, 5.19, 24.28], [-5.5, 6.92, 25.15], [-4.09, 2.59, 25.15], [-2.82, 4.38, 25.99], [-1.41, 8.62, 26.0], [-5.54, 1.72, 26.85], [-4.1, 6.1, 27.0], [-2.61, 7.77, 27.84], [-1.44, 3.54, 27.66], [-5.49, 5.2, 28.8], [-4.02, 0.84, 28.46], [-2.78, 2.58, 29.35], [-1.5, 6.99, 29.86], [-5.31, 8.43, 30.1], [-3.82, 4.34, 30.6], [-0.85, 1.92, 30.56], [-1.47, 5.46, 8.06], [-3.02, 3.71, 7.63], [-6.07, 0.76, 8.71], [-4.45, 2.55, 8.6], [-4.95, 6.64, 8.51], [-1.96, 8.23, 9.4], [-8.0, 4.6, 8.7], [-10.89, 1.83, 9.55], [-9.6, 6.06, 9.59], [-8.3, 7.75, 10.52], [-6.9, 3.45, 10.43], [-0.0, 5.16, 11.31], [-9.6, 0.88, 11.31], [-8.24, 2.6, 12.17], [-6.89, 6.9, 12.19], [-0.01, 0.0, 13.03], [-9.58, 4.33, 13.04], [-8.24, 6.05, 13.91], [-6.91, 1.73, 13.9], [0.0, 3.46, 14.77], [-9.59, 7.78, 14.77], [-8.24, 0.86, 15.63], [-6.9, 5.19, 15.63], [0.0, 6.92, 16.5], [-9.59, 2.59, 16.5], [-8.24, 4.32, 17.36], [-6.9, 0.0, 17.36], [0.0, 1.73, 18.23], [-9.59, 6.05, 18.23], [-8.24, 7.78, 19.09], [-6.9, 3.46, 19.09], [0.0, 5.19, 19.96], [-9.59, 0.86, 19.96], [-8.24, 2.59, 20.82], [-6.9, 6.92, 20.82], [0.0, 0.0, 21.69], [-9.59, 4.32, 21.69], [-8.24, 6.05, 22.55], [-6.9, 1.73, 22.55], [0.0, 3.46, 23.42], [-9.59, 7.78, 23.42], [-8.24, 0.86, 24.28], [-6.9, 5.19, 24.28], [0.0, 6.92, 25.15], [-9.59, 2.59, 25.15], [-8.25, 4.36, 26.02], [-6.9, 8.61, 26.01], [-0.08, 1.76, 26.79], [-9.63, 6.07, 26.91], [-8.19, 7.71, 27.77], [-6.83, 3.54, 27.73], [-0.18, 5.33, 28.61], [-9.45, 0.98, 28.31], [-8.33, 2.79, 29.32], [-7.08, 6.85, 29.77], [-10.45, 8.59, 30.13], [-10.17, 4.02, 30.28], [-7.32, 1.02, 30.39], [-6.97, 5.46, 8.06], [-8.51, 3.71, 7.63], [-0.57, 0.76, 8.71], [-9.94, 2.55, 8.6], [-10.45, 6.64, 8.51], [-7.45, 8.23, 9.4], [-5.13, 8.13, 42.8], [-7.06, 0.49, 42.48], [-6.29, 7.02, 42.3], [-5.93, 6.03, 40.82], [-5.15, 8.2, 40.47], [-4.37, 6.05, 40.15], [-6.76, 8.29, 38.78], [-5.97, 6.15, 38.45], [-5.19, 8.33, 38.11], [-4.83, 7.32, 36.75], [-6.8, 8.42, 36.4], [-6.02, 6.28, 36.06], [-5.65, 0.94, 34.7], [-4.87, 7.46, 34.34], [-6.85, 8.54, 34.01], [-6.48, 7.53, 32.64], [-5.69, 1.07, 32.41], [-4.91, 7.6, 31.97], [-7.88, 7.05, 42.8], [-9.81, 8.06, 42.48], [-9.04, 5.94, 42.3], [-8.68, 4.95, 40.82], [-7.9, 7.12, 40.47], [-7.12, 4.97, 40.15], [-9.5, 7.21, 38.78], [-8.72, 5.07, 38.45], [-7.94, 7.25, 38.11], [-7.58, 6.24, 36.75], [-9.54, 7.33, 36.39], [-8.76, 5.19, 36.06], [-8.41, 8.5, 34.69], [-7.62, 6.36, 34.33], [-9.59, 7.44, 33.97], [-9.22, 6.45, 32.51], [-8.48, 8.61, 32.34], [-7.64, 6.51, 31.81], [-5.13, 3.81, 42.8], [-7.06, 4.81, 42.48], [-6.29, 2.7, 42.3], [-5.93, 1.7, 40.82], [-5.15, 3.87, 40.47], [-4.37, 1.73, 40.15], [-6.76, 3.97, 38.78], [-5.97, 1.82, 38.45], [-5.19, 4.0, 38.11], [-4.83, 3.0, 36.75], [-6.8, 4.1, 36.4], [-6.02, 1.94, 36.07], [-5.66, 5.27, 34.69], [-4.87, 3.14, 34.36], [-6.83, 4.22, 34.0], [-6.47, 3.23, 32.59], [-5.69, 5.4, 32.33], [-4.9, 3.23, 32.0], [-10.63, 5.97, 42.8], [-1.57, 6.98, 42.48], [-0.79, 4.86, 42.3], [-0.44, 3.86, 40.82], [-10.65, 6.04, 40.47], [-9.86, 3.89, 40.15], [-1.26, 6.13, 38.78], [-0.48, 3.98, 38.45], [-10.69, 6.17, 38.11], [-10.33, 5.16, 36.75], [-1.3, 6.26, 36.4], [-0.52, 4.11, 36.08], [-0.16, 7.42, 34.68], [-10.37, 5.27, 34.34], [-1.35, 6.37, 33.99], [-0.98, 5.37, 32.57], [-0.25, 7.53, 32.33], [-10.39, 5.35, 31.97], [-7.88, 2.73, 42.8], [-9.81, 3.73, 42.48], [-9.04, 1.62, 42.3], [-8.68, 0.62, 40.82], [-7.9, 2.79, 40.47], [-7.12, 0.65, 40.15], [-9.5, 2.89, 38.78], [-8.72, 0.74, 38.45], [-7.94, 2.92, 38.11], [-7.58, 1.92, 36.75], [-9.54, 3.01, 36.41], [-8.77, 0.86, 36.07], [-8.39, 4.19, 34.69], [-7.62, 2.03, 34.37], [-9.57, 3.12, 34.04], [-9.23, 2.13, 32.62], [-8.43, 4.29, 32.34], [-7.65, 2.14, 32.06], [-2.38, 4.89, 42.8], [-4.32, 5.89, 42.48], [-3.54, 3.78, 42.3], [-3.19, 2.78, 40.82], [-2.4, 4.95, 40.47], [-1.62, 2.81, 40.15], [-4.01, 5.05, 38.78], [-3.23, 2.9, 38.45], [-2.45, 5.08, 38.11], [-2.08, 4.08, 36.75], [-4.05, 5.18, 36.4], [-3.27, 3.03, 36.08], [-2.9, 6.36, 34.68], [-2.13, 4.21, 34.39], [-4.09, 5.32, 34.02], [-3.71, 4.28, 32.72], [-2.93, 6.48, 32.2], [-2.15, 4.29, 32.03], [-10.63, 1.65, 42.8], [-1.57, 2.65, 42.48], [-0.79, 0.53, 42.3], [-0.44, 8.19, 40.82], [-10.65, 1.71, 40.47], [-9.86, 8.22, 40.15], [-1.26, 1.81, 38.78], [-0.48, 8.31, 38.45], [-10.69, 1.84, 38.11], [-10.33, 0.83, 36.75], [-1.3, 1.93, 36.41], [-0.52, 8.43, 36.07], [-0.15, 3.1, 34.74], [-10.38, 0.95, 34.35], [-1.35, 2.06, 34.05], [-1.01, 1.05, 32.65], [-0.21, 3.25, 32.48], [-10.43, 1.09, 32.0], [-2.38, 0.56, 42.8], [-4.32, 1.57, 42.48], [-3.54, 8.1, 42.3], [-3.19, 7.11, 40.82], [-2.4, 0.63, 40.47], [-1.62, 7.14, 40.15], [-4.01, 0.73, 38.78], [-3.23, 7.23, 38.45], [-2.45, 0.76, 38.11], [-2.08, 8.4, 36.75], [-4.05, 0.85, 36.41], [-3.27, 7.35, 36.07], [-2.91, 2.03, 34.71], [-2.13, 8.52, 34.38], [-4.08, 0.98, 34.03], [-3.71, 8.63, 32.62], [-2.94, 2.17, 32.31], [-2.17, 8.64, 32.06]], "largest_force_eV_per_A": 0.022}, "notes_on_the_results": {"warnings": ["Si₃Ge's bare levels, and so the dipole, are those of its partly filled plane, and may be far from a real surface's. So may the line-up, where the crystals hardly bond."]}, "run_times": ["structure search with the learned potential PET-MAD and D3 (260 atoms): 749 s on 16 vCPUs (AMD EPYC).", "r²SCAN+rVV10 potentials and edges of a bulk crystal in our DFT code (4 atoms): 4 s on 16 vCPUs (AMD EPYC).", "HSE06 band edges of a bulk crystal in our DFT code (4 atoms): 7 s on 16 vCPUs (AMD EPYC).", "r²SCAN+rVV10 relaxation of a slab in our DFT code, 3 runs (116 to 260 atoms): 116 to 783 s each on 16 vCPUs (Intel Xeon).", "r²SCAN+rVV10 single point of a slab in our DFT code (260 atoms): 270 s on 60 vCPUs (AMD EPYC).", "r²SCAN+rVV10 single point of a slab in our DFT code, 2 runs (116 to 144 atoms): 97 to 111 s each on 16 vCPUs (Intel Xeon)."]}